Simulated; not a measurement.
{"formula": "CaCu6Sb2", "space_group": "P4/mmm", "property": "Bader charges", "method": {"name": "r²SCAN, with Bader's analysis of the density", "program": "our DFT code", "known_error": "In our tests on over 100 crystals, our DFT code's and VASP's mean charges of an element differed by 0.01 e in the median, and by about 0.3 e at most, in perchlorates, where our DFT code's match a calculation with all the electrons."}, "notes": ["A Bader charge is not an oxidation state: in a salt it's usually smaller, and in an alloy it also counts how the atoms share the space.", "Our own script averages the atoms' charges, and gives any maximum of the density on a bond between two like atoms of a non-metal or metalloid to those atoms.", "Electrons between the atoms, as in an electride, count as an atom's unless the density has a maximum there.", "The values leave out spin–orbit coupling."], "structure": {"cell": {"a": 4.198, "c": 8.9}, "sites": [["Ca", "1a", 0, 0, 0], ["Cu", "1b", 0, 0, 0.5], ["Cu", "1d", 0.5, 0.5, 0.5], ["Cu", "4i", 0, 0.5, 0.3507], ["Sb", "2h", 0.5, 0.5, 0.1797]], "relaxed_in": "r²SCAN", "starting_structure": "a guess, made by putting other elements into a known structure and scaling its cell"}, "values": {"mean_charges_e": {"Ca": 1.44, "Cu": -0.01, "Sb": -0.68}, "mean_basin_volumes_Å3": {"Ca": 15.3, "Cu": 13.2, "Sb": 31.1}}, "ground_state": {"method": "r²SCAN", "program": "our DFT code", "energy_above_hull_meV_per_atom": 96, "magnetic_order": "none"}, "run_times": {"this_property": ["Our DFT code, r²SCAN single point with Bader charges (9 atoms, 576 k-points): 31 s on 4 vCPUs (AMD EPYC)."]}}